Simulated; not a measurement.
{"formula": "Ti3Ir2Au3", "space_group": "P-62m", "property": "orbital make-up of the electronic states", "method": {"name": "r²SCAN, with Löwdin's projections of the states", "program": "our DFT code", "known_error": "In our tests on 61 crystals, our DFT code and VASP agreed within 0.05 eV on a centre and 1 point on a share nine times in ten, but another choice of orbitals often changes a share by 10 to 60% of itself, and typically moves a centre by 0.1 eV, or by 0.3 for an early metal's d and 0.7 for a metal's p."}, "notes": ["Our DFT code projects the states on free atoms' orbitals, made orthogonal by Löwdin's method, and our own script averages over energy, so counts and shares are approximate.", "A shell's centre is the mean energy of the middle 80% of its filled states, over all its element's atoms, and its marks are the means around their 10% and 90% points. Its count includes its share of the bonds, so a formally empty shell has one too.", "Energies are from the Fermi level, and states are counted down to −12 eV, or −17 for Ti 3d. A shell may have gaps between its marks, so its centre is a mean and needn't be a level. Weight in a distant band can pull a mark far out, and the centre too.", "Densities of states are of both spins, and are converged to about 5%, except beside narrow peaks and in dips. Those at the Fermi level are averaged over about 0.1 eV, so beside a steep edge they take in its tail.", "The rest of the states lies in shells that aren't named, such as most elements' outer s, or in no orbital, as between the atoms. Most metals' empty p shells aren't projected on, so their neighbours' counts and shares take in part of that weight.", "These states are calculated without spin–orbit coupling, which would split Au 5d and Ir 5d."], "values": {"filled_shells": {"Ti 3d": {"electrons_per_atom": 2.9, "centre_eV": -2.48, "lower_mark_eV": -5.7, "upper_mark_eV": -0.3}, "Ir 5d": {"electrons_per_atom": 8.0, "centre_eV": -3.39, "lower_mark_eV": -5.6, "upper_mark_eV": -1.8}, "Au 5d": {"electrons_per_atom": 9.6, "centre_eV": -4.99, "lower_mark_eV": -6.4, "upper_mark_eV": -2.9}}, "states_at_the_fermi_level_per_eV_per_atom": 0.64, "mean_states_per_eV_per_atom_in_ranges_from_the_fermi_level": {"−1.5 to 0 eV": 0.51, "−0.3 to 0 eV": 0.54, "0 to 0.3 eV": 0.71, "0 to 1.5 eV": 0.85}, "shares_at_the_fermi_level_percent": {"Ti 3d": 66, "Au 5d": 8, "Ir 5d": 6, "the rest": 19}, "states_at_the_fermi_level_per_eV_per_atom_of_its_element": {"Ti 3d": 1.13, "Ir 5d": 0.16, "Au 5d": 0.14}}, "structure": {"cell": {"a": 7.145, "c": 2.95}, "sites": [["Ti", "3f", 0.4121, 0, 0], ["Ir", "2d", "1/3", "2/3", 0.5], ["Au", "3g", 0.7706, 0, 0.5]], "relaxed_in": "r²SCAN", "starting_structure": "a guess, made by putting other elements into a known structure and scaling its cell"}, "ground_state": {"method": "r²SCAN", "program": "our DFT code", "energy_above_hull_meV_per_atom": 24, "magnetic_order": "none"}, "notes_on_the_results": {"notes": ["Within 1.5 eV of the Fermi level the density of states, per eV and atom and averaged over about 0.1 eV, is highest (1.40) at the upper end of that range. Within 1.5 eV of the Fermi level it is lowest (0.36) at the lower end of that range."]}, "run_times": {"this_property": ["Our DFT code, r²SCAN single point with density of states (8 atoms, 432 k-points, 2,662-point k-mesh for the density of states): 78 s on 4 vCPUs (AMD EPYC)."]}}